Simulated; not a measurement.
{"material": "Fm-3m ScSb(100) on I-42d CuBSe₂(101)", "family": "metals on semiconductors and insulators", "design": {"substrate": "CuBSe2", "film": "ScSb", "fit": 1}, "method": "One abrupt interface between two stoichiometric slabs in vacuum, at 0 K, with the film strained to the substrate. Indices are on the axes of each space group's standard setting. Each crystal was relaxed beforehand in r²SCAN+rVV10 in VASP. The learned potential PET-MAD ranked its faces and endings, and with D3 chose the arrangement, and but for magnetic metals and some other magnets set the film's thinning and inner displacements and each slab's far face, which DFT holds as they are. r²SCAN+rVV10 in our DFT code (PAW, 480 eV, dipole correction) relaxed up to 6 Å on each side of the interface, and the same atoms of each slab alone, for up to three pairs of endings. The values are those of the pair with the highest work of separation less the cost of its two cuts, which is the potential's less what the bare slabs gain in DFT. Band edges are those of the unstrained bulk crystals in HSE06, plus any spin–orbit shift from r²SCAN in VASP, lined up by the atoms' potentials in each slab's middle, and followed to the interface along any field there.", "check_against_measurements": {"summary": "The barriers were compared with published measurements on 249 pairs, whatever face was measured and with a pair's two barriers related by its measured gap, and were 0.45 eV off for electrons and 0.53 for holes (root mean square), with the largest misses on wide gaps. Their differences between two substrates under one metal beat predicting none, though for electrons only narrowly without the gaps of over 5 eV, but those between two metals on one substrate didn't: they were 0.44 eV off against 0.38, though 70% of those measured at 0.2 eV or more had the right sign. The works were compared with those of 62 pairs, mostly from liquid drops on ceramics or glass and then raised by 28% (the median by which the solid metals' calculated surface energies exceed their liquids' measured surface tensions), and were 0.76 J/m² too high on average, most of all on nitrides, SiC and diamond, and their differences were worse than predicting none (1.04 against 0.54 J/m²). The dipole is unchecked. Where two metals' barriers were calculated to differ by 0.65 eV or more, the measured difference was typically a third of that, so a ranking of metals is the calculation's, and may not hold in real contacts. The 25 electron barriers that were calculated at 0.6 eV or less, with 1.5 eV or more for holes, were 0.5 eV too low on average. About a fifth of the library was added after this comparison: most of its magnets, ordered alloys and semimetals, every crystal of over 24 atoms, and those with Pr, Nd or a noble gas. Eleven electron barriers with those metals, seven of them Cr's, were then 0.77 eV off, or 0.43 without Cr on BN, which was 2.2 eV too low. Three more were stopped unfinished.", "properties": {"electron barrier": {"bar": "missed, with an error in a change of substrate of 0.63 eV, against a bar of 0.40 and 1.31 for predicting no change", "least_change_taken_as_resolved": "0.65 eV"}, "hole barrier": {"bar": "missed, with an error in a change of substrate of 0.80 eV, against a bar of 0.40 and 1.71 for predicting no change", "least_change_taken_as_resolved": "0.8 eV"}}, "failed": {"a barrier's change between two metals on one substrate": "an error of 0.44 eV, against a bar of 0.40 and 0.38 for predicting no change", "work of separation": "an error in a change of 1.04 J/m², against a bar of 0.45 and 0.54 for predicting no change"}}, "known_limit": "Against measurements of liquid metals on crystals with a gap, this method's works of separation did worse than predicting no change. They are those of ideal, clean faces, and can be many times the measured ones, above all on diamond, SiC and nitrides. Our DFT code often warns that a k-mesh, which is shifted off Γ, lacks the crystal's symmetry. For 107 bulk crystals with that warning, the HSE06 gaps were within 0.1 eV of VASP's. Its effect on the slabs is untested.", "warnings": ["Nothing tests how far the two crystals would react in time, or whether this interface could be grown. Other faces, endings or oxygen contents can give very different values."], "substrate": {"formula": "CuBSe2", "space_group": "I-42d", "lattice_lengths_A": [5.273, 5.273, 9.643], "face": "(101)", "cells_in_the_ending": 1, "outer_planes_before_relaxing": "Cu, Se at 0.6 Å, Cu at 1.2 Å, Se at 1.9 Å", "on_the_relaxed_bare_face": "each element's outermost atom lies at a depth of 0.0 Å for Se, 0.3 Å for Cu and 1.9 Å for B", "hse06_gap_eV": 2.34, "r2scan_rvv10_gap_without_spin_orbit_coupling_eV": 1.66, "spin_orbit_coupling_included": true, "bare_ionisation_energy_eV": 5.24, "bare_electron_affinity_eV": 2.89}, "film": {"formula": "ScSb", "space_group": "Fm-3m", "lattice_lengths_A": [5.872, 5.872, 5.872], "face": "(100)", "cells_in_the_ending": 1, "outer_planes_before_relaxing": "ScSb, ScSb at 2.9 Å", "on_the_relaxed_bare_face": "each element's outermost atom lies at a depth of 0.0 Å for Sb and 0.3 Å for Sc", "note": "The lattice lengths are the unstrained crystal's, and the bare levels the strained film's.", "bare_work_function_eV": 4.25}, "fit": "8 cells of ScSb(100) on 5 of CuBSe₂(101), with [01-3] along [1-3-1], in 144.9 Å² and 224 atoms; the film is strained by +4.5% and +0.5% in the plane and −0.7% along its normal", "values": {"electron_barrier_eV": 1.55, "hole_barrier_eV": 0.8, "work_of_separation_J_per_m2": 0.84, "shortest_distance_across_A": 2.48, "interface_dipole_eV": -0.19}, "standard_errors": {}, "definitions": {"electron_barrier_eV": "The substrate's conduction edge less the Fermi level.", "hole_barrier_eV": "The Fermi level less the substrate's valence edge.", "work_of_separation_J_per_m2": "The energy to part the interface into two relaxed slabs, with the film still strained.", "shortest_distance_across_A": "The shortest distance between an atom of the substrate and one of the film.", "interface_dipole_eV": "How far joining raises the film's levels against the substrate's, from where a common vacuum level puts them."}, "search": ["the learned potential PET-MAD, with D3's dispersion, relaxed 32 placings of 2 pairs of endings, and has a work of separation of 0.95 J/m² for this one", "CuBSe₂ ends, before relaxing and in one cell of its face, in Cu, Se at 0.6 Å, Cu at 1.2 Å, Se at 1.9 Å", "ScSb ends, before relaxing and in one cell of its face, in ScSb, ScSb at 2.9 Å"], "other_endings": ["in the same DFT with CuBSe₂ ending in Se, B at 0.4 Å, Se at 0.9 Å, B at 1.5 Å, which ranks 0.54 J/m² behind: electron barrier 0.99 eV, hole barrier 1.36 eV, dipole −0.13 eV and work of separation 0.31 J/m², with a bare ionisation energy of 5.74 eV for CuBSe₂ and Sb–B nearest across (its joined cell's furthest atom, of B, moved 1.05 Å)"], "bonding": "shortest distance across 2.48 Å (Sb–Cu, the film's atom first); contacts within 1.17 times their covalent radii and 0.7 Å of both atoms' shortest: Sb–Cu 8.3 per nm² at 2.48–2.82 Å, Sc–Se 4.8 per nm² at 2.61–3.21 Å, Sc–Cu 8.3 per nm² at 2.73–3.35 Å", "structure": {"cell_A": [[7.91, 5.495, 0.0], [-10.547, 10.991, 0.0], [0.0, 0.0, 43.2]], "symbols": "Se B Se B Se Cu Se Cu Se B Se B Se Cu Se Cu Se B Se B Se Cu Se Cu Se B Se B Se Cu Se Cu Se B Se B Se Cu Se Cu Se B Se B Se Cu Se Cu Se B Se B Se Cu Se Cu Se B Se B Se Cu Se Cu Se B Se B Se Cu Se Cu Se B Se B Se Cu Se Cu Se B Se B Se Cu Se Cu Se B Se B Se Cu Se Cu Se B Se B Se Cu Se Cu Se B Se B Se Cu Se Cu Se B Se B Se Cu Se Cu Se B Se B Se Cu Se Cu Se B Se B Se Cu Se Cu Se B Se B Se Cu Se Cu Se B Se B Se Cu Se Cu Se B Se B Se Cu Se Cu Sc Sb Sc Sb Sc Sb Sc Sb Sc Sb Sc Sb Sc Sb Sc Sb Sc Sb Sc Sb Sc Sb Sc Sb Sc Sb Sc Sb Sc Sb Sc Sb Sc Sb Sc Sb Sc Sb Sc Sb Sc Sb Sc Sb Sc Sb Sc Sb Sc Sb Sc Sb Sc Sb Sc Sb Sc Sb Sc Sb Sc Sb Sc Sb", "substrate_atoms": 160, "positions_from_the_learned_potential_A": [[-1.35, 11.52, 7.51], [-2.35, 12.98, 8.39], [-1.55, 14.8, 8.21], [-0.01, 10.91, 8.93], [-4.04, 12.62, 9.32], [-7.97, 8.97, 10.06], [-6.34, 10.56, 10.68], [-2.63, 12.28, 11.22], [-1.32, 14.09, 12.03], [-2.64, 15.65, 12.41], [-4.2, 11.85, 12.98], [-0.0, 13.54, 13.55], [-6.59, 9.62, 13.92], [-2.64, 11.43, 14.71], [-1.08, 13.12, 15.29], [-2.64, 14.81, 15.87], [-3.96, 11.12, 16.66], [-0.0, 12.69, 17.02], [-6.83, 8.89, 17.6], [-7.91, 10.58, 18.18], [-1.32, 12.15, 18.55], [-2.64, 13.96, 19.34], [-8.98, 10.15, 19.92], [-0.06, 11.78, 20.51], [-3.96, 13.62, 21.24], [-7.95, 9.72, 21.69], [-1.58, 11.3, 22.26], [-2.67, 13.02, 22.76], [-1.4, 14.71, 23.22], [-5.69, 10.73, 24.45], [-3.75, 12.43, 24.37], [-7.72, 8.88, 25.07], [1.28, 6.02, 7.51], [0.29, 7.49, 8.39], [1.09, 9.31, 8.21], [2.63, 5.41, 8.93], [-1.4, 7.13, 9.32], [2.58, 8.97, 10.06], [-3.71, 5.07, 10.68], [0.0, 6.79, 11.22], [1.32, 8.59, 12.03], [-0.0, 10.15, 12.41], [-1.56, 6.36, 12.98], [2.64, 8.05, 13.55], [-3.96, 4.12, 13.92], [-0.0, 5.93, 14.71], [1.56, 7.62, 15.29], [-0.0, 9.31, 15.87], [-1.32, 5.62, 16.66], [2.64, 7.2, 17.02], [3.71, 8.89, 17.6], [2.64, 10.58, 18.18], [1.32, 6.65, 18.55], [-0.0, 8.46, 19.34], [1.56, 10.15, 19.93], [2.57, 6.27, 20.52], [-1.4, 8.1, 21.19], [2.62, 9.67, 21.67], [1.1, 5.88, 22.35], [-0.12, 7.55, 22.72], [1.2, 9.11, 23.17], [-3.0, 5.34, 24.57], [-1.06, 7.09, 24.47], [2.85, 8.78, 24.85], [-3.99, 6.02, 7.51], [-4.98, 7.49, 8.39], [-4.18, 9.31, 8.21], [-2.64, 5.41, 8.93], [-6.67, 7.13, 9.32], [-2.69, 8.97, 10.06], [-1.07, 10.56, 10.68], [-5.27, 6.79, 11.22], [-3.96, 8.59, 12.03], [-5.28, 10.15, 12.41], [1.08, 11.85, 12.98], [-2.64, 8.05, 13.55], [-1.32, 9.62, 13.92], [-5.27, 5.93, 14.71], [-3.71, 7.62, 15.29], [-5.27, 9.31, 15.87], [1.32, 11.12, 16.66], [-2.64, 7.2, 17.02], [-1.56, 8.89, 17.6], [-2.64, 10.58, 18.18], [-3.96, 6.65, 18.55], [-5.27, 8.46, 19.34], [-3.75, 10.17, 19.9], [-2.74, 6.26, 20.54], [-6.66, 8.13, 21.21], [-2.73, 9.66, 21.62], [-4.21, 5.81, 22.36], [-5.42, 7.48, 22.74], [-4.13, 9.13, 23.13], [-0.41, 10.69, 24.29], [-6.63, 6.93, 24.3], [-2.45, 9.1, 24.79], [-6.63, 11.52, 7.51], [-7.62, 12.98, 8.39], [3.73, 3.81, 8.21], [-5.28, 10.91, 8.93], [1.24, 1.63, 9.32], [-5.33, 14.46, 10.06], [6.84, 5.07, 10.68], [-7.91, 12.28, 11.22], [3.95, 3.1, 12.03], [2.63, 4.66, 12.41], [1.08, 0.86, 12.98], [-5.27, 13.54, 13.55], [-3.96, 15.11, 13.92], [-7.91, 11.43, 14.71], [-6.35, 13.12, 15.29], [2.64, 3.82, 15.87], [-9.23, 11.12, 16.66], [-5.27, 12.69, 17.02], [-4.2, 14.38, 17.6], [5.27, 5.08, 18.18], [-6.59, 12.15, 18.55], [2.64, 2.97, 19.34], [4.23, 4.67, 19.92], [-5.35, 11.82, 20.55], [1.29, 2.65, 21.22], [5.34, 4.26, 21.64], [-6.85, 11.38, 22.36], [2.62, 2.19, 22.71], [3.89, 3.81, 23.08], [0.0, 0.16, 24.31], [1.7, 1.9, 24.5], [-5.54, 13.78, 24.8], [6.56, 6.02, 7.51], [5.56, 7.49, 8.39], [-1.55, 3.81, 8.21], [-2.64, 16.4, 8.93], [3.87, 7.13, 9.32], [-0.06, 3.47, 10.06], [1.57, 5.07, 10.68], [5.28, 6.79, 11.22], [-1.32, 3.1, 12.03], [-2.64, 4.66, 12.41], [3.71, 6.36, 12.98], [-0.0, 2.55, 13.55], [1.32, 4.12, 13.92], [5.27, 5.93, 14.71], [-1.08, 2.13, 15.29], [-2.64, 3.82, 15.87], [3.96, 5.62, 16.66], [-0.0, 1.7, 17.02], [1.08, 3.39, 17.6], [-0.0, 5.08, 18.18], [6.59, 6.65, 18.55], [-2.64, 2.97, 19.34], [-1.06, 4.67, 19.93], [-0.0, 0.81, 20.48], [3.91, 8.1, 21.19], [0.03, 4.25, 21.66], [6.46, 5.9, 22.28], [5.33, 7.65, 22.61], [-1.41, 3.76, 23.08], [2.62, 5.62, 24.33], [4.49, 7.21, 24.37], [-0.3, 3.18, 25.09], [3.01, 10.27, 35.42], [1.2, 7.86, 35.69], [1.2, 7.86, 32.7], [3.01, 10.26, 32.61], [3.06, 10.25, 29.68], [1.15, 7.87, 29.62], [0.85, 7.49, 26.65], [3.13, 10.45, 26.68], [-5.56, 8.89, 35.42], [0.54, 11.98, 35.69], [0.54, 11.98, 32.7], [-5.56, 8.89, 32.61], [-5.54, 8.98, 29.67], [0.65, 12.01, 29.74], [0.77, 12.26, 26.84], [-5.44, 9.25, 26.66], [-1.28, 9.58, 35.42], [-3.09, 7.17, 35.69], [-3.09, 7.17, 32.7], [-1.28, 9.57, 32.61], [-1.21, 9.64, 29.69], [-3.07, 7.23, 29.7], [-2.93, 7.26, 26.85], [-1.04, 9.84, 26.73], [0.04, 1.34, 35.42], [6.14, 4.42, 35.69], [6.14, 4.42, 32.7], [0.04, 1.33, 32.61], [-0.01, 1.3, 29.75], [6.12, 4.42, 29.81], [6.01, 4.31, 27.0], [-0.33, 1.17, 26.83], [-6.22, 13.01, 35.42], [-8.03, 10.61, 35.69], [-8.03, 10.61, 32.7], [-6.22, 13.01, 32.61], [-6.18, 13.02, 29.82], [-8.02, 10.66, 29.77], [-8.17, 10.86, 26.86], [-6.2, 12.96, 27.04], [-1.94, 13.7, 35.42], [-3.75, 11.29, 35.69], [-3.75, 11.29, 32.7], [-1.94, 13.69, 32.61], [-1.83, 13.72, 29.74], [-3.67, 11.32, 29.76], [-3.49, 11.49, 26.84], [-1.75, 13.88, 26.87], [-0.62, 5.46, 35.42], [-2.43, 3.05, 35.69], [-2.43, 3.05, 32.7], [-0.62, 5.45, 32.61], [-0.65, 5.4, 29.76], [-2.5, 2.97, 29.74], [5.12, 8.35, 26.77], [-0.74, 5.04, 26.92], [3.66, 6.14, 35.42], [1.85, 3.74, 35.69], [1.85, 3.74, 32.7], [3.66, 6.14, 32.61], [3.53, 6.11, 29.75], [1.8, 3.66, 29.8], [1.8, 3.49, 26.9], [3.32, 5.88, 26.88]], "relaxed_positions_A": [[-1.35, 11.52, 7.51], [-2.35, 12.98, 8.39], [-1.55, 14.8, 8.21], [-0.01, 10.91, 8.93], [-4.04, 12.62, 9.32], [-7.97, 8.97, 10.06], [-6.34, 10.56, 10.68], [-2.63, 12.28, 11.22], [-1.32, 14.09, 12.03], [-2.64, 15.65, 12.41], [-4.2, 11.85, 12.98], [0.0, 13.54, 13.55], [-6.59, 9.62, 13.92], [-2.64, 11.43, 14.71], [-1.08, 13.12, 15.29], [-2.64, 14.81, 15.87], [-3.96, 11.12, 16.66], [0.0, 12.69, 17.02], [-6.83, 8.89, 17.6], [-7.91, 10.58, 18.18], [-1.32, 12.15, 18.55], [-2.64, 13.96, 19.34], [-8.98, 10.15, 19.92], [-0.06, 11.78, 20.51], [-3.97, 13.61, 21.24], [-7.95, 9.71, 21.68], [-1.57, 11.29, 22.26], [-2.68, 13.01, 22.75], [-1.4, 14.7, 23.2], [-5.74, 10.68, 24.47], [-3.76, 12.44, 24.36], [-7.74, 8.89, 25.07], [1.28, 6.02, 7.51], [0.29, 7.49, 8.39], [1.09, 9.31, 8.21], [2.63, 5.41, 8.93], [-1.4, 7.13, 9.32], [2.58, 8.97, 10.06], [-3.71, 5.07, 10.68], [0.0, 6.79, 11.22], [1.32, 8.59, 12.03], [-0.0, 10.15, 12.41], [-1.56, 6.36, 12.98], [2.64, 8.05, 13.55], [-3.96, 4.12, 13.92], [0.0, 5.93, 14.71], [1.56, 7.62, 15.29], [0.0, 9.31, 15.87], [-1.32, 5.62, 16.66], [2.64, 7.2, 17.02], [3.71, 8.89, 17.6], [2.64, 10.58, 18.18], [1.32, 6.65, 18.55], [0.0, 8.46, 19.34], [1.56, 10.15, 19.92], [2.58, 6.27, 20.52], [-1.39, 8.09, 21.2], [2.62, 9.66, 21.66], [1.11, 5.88, 22.33], [-0.12, 7.54, 22.71], [1.2, 9.11, 23.15], [-3.01, 5.34, 24.58], [-1.06, 7.06, 24.47], [2.89, 8.84, 24.81], [-3.99, 6.02, 7.51], [-4.98, 7.49, 8.39], [-4.18, 9.31, 8.21], [-2.64, 5.41, 8.93], [-6.67, 7.13, 9.32], [-2.69, 8.97, 10.06], [-1.07, 10.56, 10.68], [-5.27, 6.79, 11.22], [-3.96, 8.59, 12.03], [-5.28, 10.15, 12.41], [1.08, 11.85, 12.98], [-2.64, 8.05, 13.55], [-1.32, 9.62, 13.92], [-5.27, 5.93, 14.71], [-3.71, 7.62, 15.29], [-5.27, 9.31, 15.87], [1.32, 11.12, 16.66], [-2.64, 7.2, 17.02], [-1.56, 8.89, 17.6], [-2.64, 10.58, 18.18], [-3.96, 6.65, 18.55], [-5.27, 8.46, 19.34], [-3.75, 10.16, 19.9], [-2.74, 6.25, 20.54], [-6.65, 8.12, 21.21], [-2.72, 9.66, 21.62], [-4.21, 5.81, 22.35], [-5.41, 7.47, 22.75], [-4.12, 9.13, 23.14], [-0.41, 10.7, 24.31], [-6.64, 6.94, 24.31], [-2.4, 9.09, 24.76], [-6.63, 11.52, 7.51], [-7.62, 12.98, 8.39], [3.73, 3.81, 8.21], [-5.28, 10.91, 8.93], [1.24, 1.63, 9.32], [-5.33, 14.46, 10.06], [6.84, 5.07, 10.68], [-7.91, 12.28, 11.22], [3.95, 3.1, 12.03], [2.63, 4.66, 12.41], [1.08, 0.86, 12.98], [-5.27, 13.54, 13.55], [-3.96, 15.11, 13.92], [-7.91, 11.43, 14.71], [-6.35, 13.12, 15.29], [2.64, 3.82, 15.87], [-9.23, 11.12, 16.66], [-5.27, 12.69, 17.02], [-4.2, 14.38, 17.6], [5.27, 5.08, 18.18], [-6.59, 12.15, 18.55], [2.64, 2.97, 19.34], [4.23, 4.66, 19.91], [-5.35, 11.81, 20.56], [1.3, 2.64, 21.22], [5.33, 4.26, 21.64], [-6.84, 11.37, 22.36], [2.61, 2.18, 22.73], [3.88, 3.81, 23.07], [-0.04, 0.15, 24.34], [1.67, 1.88, 24.5], [-5.54, 13.79, 24.78], [6.56, 6.02, 7.51], [5.56, 7.49, 8.39], [-1.55, 3.81, 8.21], [-2.64, 16.4, 8.93], [3.87, 7.13, 9.32], [-0.06, 3.47, 10.06], [1.57, 5.07, 10.68], [5.28, 6.79, 11.22], [-1.32, 3.1, 12.03], [-2.64, 4.66, 12.41], [3.71, 6.36, 12.98], [0.0, 2.55, 13.55], [1.32, 4.12, 13.92], [5.27, 5.93, 14.71], [-1.08, 2.13, 15.29], [-2.64, 3.82, 15.87], [3.96, 5.62, 16.66], [0.0, 1.7, 17.02], [1.08, 3.39, 17.6], [0.0, 5.08, 18.18], [6.59, 6.65, 18.55], [-2.64, 2.97, 19.34], [-1.06, 4.67, 19.92], [-0.01, 0.81, 20.48], [3.91, 8.1, 21.19], [0.04, 4.23, 21.66], [6.45, 5.89, 22.28], [5.31, 7.63, 22.62], [-1.41, 3.75, 23.07], [2.6, 5.63, 24.35], [4.46, 7.21, 24.37], [-0.31, 3.19, 25.1], [3.01, 10.28, 35.44], [1.2, 7.87, 35.71], [1.2, 7.87, 32.72], [3.01, 10.27, 32.64], [3.03, 10.26, 29.69], [1.15, 7.86, 29.65], [0.88, 7.47, 26.66], [3.14, 10.45, 26.69], [-5.56, 8.9, 35.44], [0.54, 11.99, 35.71], [0.54, 11.99, 32.72], [-5.56, 8.9, 32.64], [-5.53, 9.0, 29.69], [0.63, 12.03, 29.78], [0.77, 12.24, 26.86], [-5.45, 9.23, 26.68], [-1.28, 9.59, 35.44], [-3.09, 7.18, 35.71], [-3.09, 7.18, 32.72], [-1.28, 9.58, 32.64], [-1.23, 9.64, 29.71], [-3.08, 7.23, 29.72], [-2.93, 7.25, 26.86], [-1.04, 9.83, 26.74], [0.04, 1.35, 35.44], [6.14, 4.44, 35.71], [6.14, 4.43, 32.72], [0.04, 1.34, 32.64], [-0.04, 1.31, 29.77], [6.11, 4.41, 29.84], [6.06, 4.28, 27.02], [-0.31, 1.16, 26.84], [-6.22, 13.03, 35.44], [-8.03, 10.62, 35.71], [-8.03, 10.62, 32.72], [-6.22, 13.02, 32.64], [-6.22, 13.02, 29.83], [-8.03, 10.66, 29.79], [-8.15, 10.87, 26.9], [-6.19, 12.97, 27.03], [-1.94, 13.71, 35.44], [-3.75, 11.3, 35.71], [-3.75, 11.3, 32.72], [-1.94, 13.71, 32.64], [-1.86, 13.73, 29.75], [-3.68, 11.35, 29.79], [-3.51, 11.49, 26.83], [-1.74, 13.88, 26.89], [-0.62, 5.47, 35.44], [-2.43, 3.06, 35.71], [-2.43, 3.06, 32.72], [-0.62, 5.46, 32.64], [-0.66, 5.39, 29.77], [-2.53, 2.98, 29.78], [5.15, 8.35, 26.81], [-0.74, 5.05, 26.93], [3.67, 6.16, 35.44], [1.86, 3.75, 35.71], [1.86, 3.75, 32.72], [3.67, 6.15, 32.64], [3.55, 6.1, 29.77], [1.79, 3.66, 29.82], [1.8, 3.48, 26.92], [3.34, 5.86, 26.91]], "largest_force_eV_per_A": 0.049}, "run_times": ["structure search with the learned potential PET-MAD and D3 (224 atoms): 559 s on 16 vCPUs (AMD EPYC).", "r²SCAN+rVV10 potentials and edges of a bulk crystal in our DFT code (8 atoms): 9 s on 16 vCPUs (AMD EPYC).", "HSE06 band edges of a bulk crystal in our DFT code (8 atoms): 15 s on 16 vCPUs (AMD EPYC).", "r²SCAN+rVV10 relaxation of a slab in our DFT code, 5 runs (64 to 224 atoms): 58 to 1,046 s each on 16 vCPUs (AMD EPYC).", "r²SCAN+rVV10 single point of a slab in our DFT code, 5 runs (64 to 224 atoms): 43 to 862 s each on 16 vCPUs (AMD EPYC)."]}